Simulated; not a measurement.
{"series": "Wet etching by HO₂⁻, as an oxidant, with no further water molecules: Ge(SiH₃)–SiH₃, with H or OH on the centre", "what_changes": "the number of OH groups on the centre", "about": "These values are gathered from the members' own records, and the series may have further members that aren't given here. A pair of members is compared in the methods that have both. The methods disagree on it if two put it in opposite orders, each by more than any stated margin, and it's otherwise too close to tell if one is within that margin. Signs are counted likewise. A percentage is null where the mean size is within the margin. Agreement between methods doesn't show that they're right.", "quantities": [{"quantity": "the free-energy barrier at 25 °C, in kJ/mol, as the largest rise from the separate reactants, their complex or an intermediate", "methods_and_checks": ["Each cluster is a free molecule, whose name gives the bond that breaks after a dash, or as atoms 1 and 2 of its SMILES, and one step's rate isn't a film's etch rate. The functionals' values are def2-TZVPD single points by PySCF 2.15.1, in SMD water unless another continuum is named, on B3LYP-D4's structures, which a learned potential proposed, and with B3LYP-D4's vibrations. Any CCSD(T) is Psi4 1.11's DLPNO, with MP2's correction to the basis limit and ωB97M-V's solvation. The separate reactants are the cluster alone, and the etchant with its waters, each at 1 mol/L but for water, which is pure. Every method's barrier is along the path whose top is the lowest found by ωB97M-V, though it may start from a minimum beside that path, and every method's highest free energy is on that same path, which needn't be the lowest by the other methods. These calculations missed their check against measurements. ωB97M-V's barriers are 13 kJ/mol (17%) off on average for molecules in water, and order 49 of 53 clearly different pairs rightly, but its differences are about as far off as the measured ones are large. Against films' etch rates it's 27 kJ/mol (30%) off for Si, Ge and their compounds, and 44 (54%) too low for metals' oxides. It orders only 24 of 35 clear pairs of films rightly, and wrongly makes nitride faster than silica in dilute HF, and Ge slower than Si in H₂O₂.", "The continuum alone hydrates a small ion too weakly, so with few waters the separate reactants lie too high, by tens of kJ/mol where there are none, and the levels above them are too low. The barrier can still be much higher, with so little water to carry a proton or hydrate the group that leaves.", "In our oxidations by peroxides, ωB97M-V is on average 14 kJ/mol (about 12% of the barrier) above CCSD(T) at 100 highest saddles whose O–O is over 1.7 Å, by up to 49, but on average level with it at 292 shorter ones. So a barrier with a long O–O is probably too high, and its choice between two mechanisms with unlike O–O lengths is unreliable.", "The products' complex is the lowest oxidised form that was found, which may lie further steps beyond the last saddle."], "members": [{"member": "GeH₂(SiH₃)–SiH₃", "note": "Oxidation in several steps.", "ωB97M-V": 35.1, "PBE0-D3(BJ)": 30.2, "r²SCAN-D4": 25.2, "LC-ωPBE-D3(BJ)": 43.8, "CCSD(T)": 29.8, "ωB97M-V in C-PCM": 38.1}, {"member": "Ge(SiH₃)(OH)₂–SiH₃", "note": "Oxidation in several steps.", "ωB97M-V": 36.9, "CCSD(T)": 31.4, "ωB97M-V in C-PCM": 41.8}]}, {"quantity": "the path's highest free energy above the separate reactants at 25 °C, in kJ/mol", "methods_and_checks": ["Each cluster is a free molecule, whose name gives the bond that breaks after a dash, or as atoms 1 and 2 of its SMILES, and one step's rate isn't a film's etch rate. The functionals' values are def2-TZVPD single points by PySCF 2.15.1, in SMD water unless another continuum is named, on B3LYP-D4's structures, which a learned potential proposed, and with B3LYP-D4's vibrations. Any CCSD(T) is Psi4 1.11's DLPNO, with MP2's correction to the basis limit and ωB97M-V's solvation. The separate reactants are the cluster alone, and the etchant with its waters, each at 1 mol/L but for water, which is pure. Every method's barrier is along the path whose top is the lowest found by ωB97M-V, though it may start from a minimum beside that path, and every method's highest free energy is on that same path, which needn't be the lowest by the other methods. These calculations missed their check against measurements. ωB97M-V's barriers are 13 kJ/mol (17%) off on average for molecules in water, and order 49 of 53 clearly different pairs rightly, but its differences are about as far off as the measured ones are large. Against films' etch rates it's 27 kJ/mol (30%) off for Si, Ge and their compounds, and 44 (54%) too low for metals' oxides. It orders only 24 of 35 clear pairs of films rightly, and wrongly makes nitride faster than silica in dilute HF, and Ge slower than Si in H₂O₂.", "The continuum alone hydrates a small ion too weakly, so with few waters the separate reactants lie too high, by tens of kJ/mol where there are none, and the levels above them are too low. The barrier can still be much higher, with so little water to carry a proton or hydrate the group that leaves.", "In our oxidations by peroxides, ωB97M-V is on average 14 kJ/mol (about 12% of the barrier) above CCSD(T) at 100 highest saddles whose O–O is over 1.7 Å, by up to 49, but on average level with it at 292 shorter ones. So a barrier with a long O–O is probably too high, and its choice between two mechanisms with unlike O–O lengths is unreliable.", "The products' complex is the lowest oxidised form that was found, which may lie further steps beyond the last saddle."], "members": [{"member": "GeH₂(SiH₃)–SiH₃", "ωB97M-V": 27.0, "PBE0-D3(BJ)": 30.2, "r²SCAN-D4": 25.2, "LC-ωPBE-D3(BJ)": 36.7, "CCSD(T)": 29.8, "ωB97M-V in C-PCM": 29.6}, {"member": "Ge(SiH₃)(OH)₂–SiH₃", "ωB97M-V": 1.5, "PBE0-D3(BJ)": -0.6, "r²SCAN-D4": -9.0, "CCSD(T)": 3.8, "ωB97M-V in C-PCM": -19.5}]}]}